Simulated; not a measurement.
{"formula": "Sc5Zn4In", "space_group": "P4/mmm", "property": "a calculation that gave no result", "of": {"calculation": "magnetocrystalline anisotropy", "settings": {"functional": "r2SCAN", "self-consistent": false}}, "method": {"name": "magnetocrystalline anisotropy, for the crystal as relaxed in r²SCAN", "program": "dft"}, "caution": "The crystal's structure or ground state is in some doubt; see the notes after the results.", "structure": {"cell": {"a": 3.335, "c": 17.28}, "sites": [["Sc", "1a", 0, 0, 0], ["Sc", "2g", 0, 0, 0.1926], ["Sc", "2g", 0, 0, 0.3841], ["Zn", "2h", 0.5, 0.5, 0.0978], ["Zn", "2h", 0.5, 0.5, 0.2862], ["In", "1d", 0.5, 0.5, 0.5]], "relaxed_in": "r²SCAN", "starting_structure": "a guess, made by putting other elements into a known structure and scaling its cell"}, "ground_state": {"method": "r²SCAN", "program": "dft", "energy_above_hull_meV_per_atom": 0, "magnetic_order": "antiferromagnetic", "kind_of_order_is_decided_in_this_method": false}, "notes_on_the_results": {"notes": ["The anisotropy is not settled, since the spins' response to spin–orbit coupling could not be solved.", "The remaining notes are on the crystal's structure and ground state.", "The magnetic order is undecided, since the lowest states are too close to rank with confidence. DFT often gives a metal weak moments that the real one lacks, so this one's may not be real."]}, "run_times": {"this_calculation": ["r²SCAN single point with force-theorem magnetic anisotropy, stopped by an error (20 atoms, 162 k-points, spin-polarised): 2.0 min on 16 vCPUs (Intel Xeon)."]}}